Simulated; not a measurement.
{"series": "Adsorption of H2S on GaN(0001), beyond DFT", "what_changes": "how the surface is ended", "about": "These values are gathered from the members' own records, and the series may have further members that aren't given here. A pair of members is compared in the methods that have both. The methods disagree on it if two put it in opposite orders, each by more than any stated margin, and it's otherwise too close to tell if one is within that margin. Signs are counted likewise. A percentage is null where the mean size is within the margin. Agreement between methods doesn't show that they're right.", "quantities": [{"quantity": "adsorption energy, in eV", "methods_and_checks": ["Plane-wave PAW DFT, with one adsorbate in a periodic slab's cell. A learned potential proposed the poses, r²SCAN+rVV10 relaxed the best, and the other functionals took its lowest structure, which they relaxed again on metals and left as it was elsewhere, so another form may be lower in them. Each value is for the lowest structure found in which the adsorbate stays whole, counted from the clean slab and the free adsorbate, and is negative for binding. A member that reacted in every start, or in effect in its lowest structure, is missing. Reactions weren't searched for and no barrier was calculated, so a member with no remark on a lower product may be only metastable too. Members can also differ in their cell, as each one's coverage shows, and unlike surfaces in their slab's thickness and in how fully they're ended. The methods beyond DFT are single points on r²SCAN+rVV10's structures. The RPA takes the whole slab and PBEsol's orbitals, and rSE adds renormalised single excitations. A CCSD(T)-corrected value is RPA+rSE's on the slab, or failing that r²SCAN+rVV10's, plus CCSD(T)'s difference from it on a capped cluster."], "members": [{"member": "GaN(0001), with NH₂ on three in four of the top Ga atoms and NH₃ on the rest", "note": "1.0 per nm²; hydrogen-bonded; in r²SCAN+rVV10 its class is unchecked against measurements; in RPA+rSE its class is unchecked against measurements", "RPA+rSE": -0.22, "RPA": -0.16, "r²SCAN+rVV10": -0.26, "rev-vdW-DF2": -0.22, "RPBE-D3": -0.27, "HSE06-D3": -0.28, "ωB97M-V": -0.24}, {"member": "GaN(0001), with OH on three in four of the top Ga atoms and H₂O on the rest", "note": "1.0 per nm²; hydrogen-bonded; counted from a metastable form of the clean slab; in r²SCAN+rVV10 its class is unchecked against measurements; in RPA+rSE its class is unchecked against measurements", "RPA+rSE": -0.36, "RPA": -0.2, "r²SCAN+rVV10": -0.38, "rev-vdW-DF2": -0.36, "RPBE-D3": -0.36, "HSE06-D3": -0.41, "ωB97M-V": -0.29}], "agreement": {"margin": 0.05, "all methods": {"on_each_member's_sign": {"agree": 2, "disagree": 0}, "on_each_pair's_order": {"agree": 0, "disagree": 0, "too_close_to_tell": 1}}, "RPA against RPA+rSE": {"on_each_member's_sign": {"agree": 2, "disagree": 0}, "on_each_pair's_order": {"agree": 0, "disagree": 0, "too_close_to_tell": 1}, "mean_difference": 0.11, "mean_absolute_difference_as_percent_of_the_mean_size": 37.9, "mean_absolute_difference_in_changes_between_members_as_percent_of_their_mean_size": 71.4}, "r²SCAN+rVV10 against RPA+rSE": {"on_each_member's_sign": {"agree": 2, "disagree": 0}, "on_each_pair's_order": {"agree": 1, "disagree": 0}, "mean_difference": -0.03, "mean_absolute_difference_as_percent_of_the_mean_size": 10.3, "mean_absolute_difference_in_changes_between_members_as_percent_of_their_mean_size": 14.3}, "rev-vdW-DF2 against RPA+rSE": {"on_each_member's_sign": {"agree": 2, "disagree": 0}, "on_each_pair's_order": {"agree": 1, "disagree": 0}, "mean_difference": 0.0, "mean_absolute_difference_as_percent_of_the_mean_size": 0.0, "mean_absolute_difference_in_changes_between_members_as_percent_of_their_mean_size": 0.0}, "RPBE-D3 against RPA+rSE": {"on_each_member's_sign": {"agree": 2, "disagree": 0}, "on_each_pair's_order": {"agree": 1, "disagree": 0}, "mean_difference": -0.025, "mean_absolute_difference_as_percent_of_the_mean_size": 8.6, "mean_absolute_difference_in_changes_between_members_as_percent_of_their_mean_size": 35.7}, "HSE06-D3 against RPA+rSE": {"on_each_member's_sign": {"agree": 2, "disagree": 0}, "on_each_pair's_order": {"agree": 1, "disagree": 0}, "mean_difference": -0.055, "mean_absolute_difference_as_percent_of_the_mean_size": 19.0, "mean_absolute_difference_in_changes_between_members_as_percent_of_their_mean_size": 7.1}, "ωB97M-V against RPA+rSE": {"on_each_member's_sign": {"agree": 2, "disagree": 0}, "on_each_pair's_order": {"agree": 0, "disagree": 0, "too_close_to_tell": 1}, "mean_difference": 0.025, "mean_absolute_difference_as_percent_of_the_mean_size": 15.5, "mean_absolute_difference_in_changes_between_members_as_percent_of_their_mean_size": 64.3}}}]}